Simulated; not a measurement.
{"formula": "La2PH3", "space_group": "P-3m1", "property": "orbital make-up of the electronic states", "method": {"name": "r²SCAN, with Löwdin's projections of the states", "program": "our DFT code", "known_error": "In our tests on 61 crystals, our DFT code and VASP agreed within 0.05 eV on a centre and 1 point on a share nine times in ten, but another choice of orbitals often changes a share by 10 to 60% of itself, and typically moves a centre by 0.1 eV, or by 0.3 for an early metal's d and 0.7 for a metal's p."}, "notes": ["Our DFT code projects the states on free atoms' orbitals, made orthogonal by Löwdin's method, and our own script averages over energy, so counts and shares are approximate.", "A shell's centre is the mean energy of the middle 80% of its filled states, over all its element's atoms, and its marks are the means around their 10% and 90% points. Its count includes its share of the bonds, so a formally empty shell has one too.", "Energies are from the valence-band top, and states are counted down to −12 eV, or −17 for La 5d and P 3p. A shell may have gaps between its marks, so its centre is a mean and needn't be a level. Weight in a distant band can pull a mark far out, and the centre too.", "The shares of the highest filled and the lowest empty state are means over any states that are degenerate with them. Those within 0.3 eV can differ, since a flatter band nearby can outweigh that state.", "The rest of the states lies in shells that aren't named, such as most elements' outer s, or in no orbital, as between the atoms. Most metals' empty p shells aren't projected on, so their neighbours' counts and shares take in part of that weight.", "The d shell of La is wide enough to take in part of the neighbours' states, so its weight in the filled states can be too high.", "The f shell of La is empty in the free atom, so its count is mixed in from other states, and its weight in the filled states depends much on the projection.", "r²SCAN puts the empty f levels of La too low, so their share of the lowest empty states can be too high.", "The remaining notes are on the crystal's structure and ground state.", "The gap in r²SCAN is typically 20 to 30% too narrow, by our tests."], "structure": {"cell": {"a": 4.114, "c": 6.699}, "sites": [["La", "2d", "1/3", "2/3", 0.2713], ["P", "1a", 0, 0, 0], ["H", "1b", 0, 0, 0.5], ["H", "2d", "1/3", "2/3", 0.6382]], "relaxed_in": "r²SCAN", "starting_structure": "a guess, made by putting other elements into another crystal's structure, and relaxing or resizing it with learned potentials"}, "values": {"filled_shells": {"La 5d": {"electrons_per_atom": 1.9, "centre_eV": null, "lower_mark_eV": null, "upper_mark_eV": -0.6}, "La 4f": {"electrons_per_atom": 0.2, "centre_eV": -1.21, "lower_mark_eV": -3.6, "upper_mark_eV": -0.4}, "P 3p": {"electrons_per_atom": 3.9, "centre_eV": -0.9, "lower_mark_eV": -3.0, "upper_mark_eV": -0.5}, "H 1s": {"electrons_per_atom": 1.2, "centre_eV": -2.87, "lower_mark_eV": -4.0, "upper_mark_eV": -1.0}}, "shares_within_0.3_eV_of_the_valence_band_top_percent": {"P 3p": 40, "H 1s": 33, "La 5d": 13, "La 4f": 11, "the rest": 3}, "shares_within_0.3_eV_of_the_conduction_band_bottom_percent": {"La 5d": 84, "La 4f": 10, "P 3p": 2, "H 1s": 1, "the rest": 4}, "shares_of_the_highest_filled_state_percent": {"P 3p": 38, "H 1s": 36, "La 4f": 14, "La 5d": 10, "the rest": 2}, "shares_of_the_lowest_empty_state_percent": {"La 5d": 89, "La 4f": 6, "the rest": 4}}, "ground_state": {"method": "r²SCAN", "program": "our DFT code", "energy_above_hull_meV_per_atom": 0, "magnetic_order": "none"}, "notes_on_the_results": {"notes": ["Part of La 5d lies far down, among the s bands, which pull its lower mark down to −6.4 eV, and can pull its centre too, which comes out at −2.24 eV, so neither is given as a value."]}, "run_times": {"this_property": ["Our DFT code, r²SCAN single point with density of states (6 atoms, 196 k-points, 2,304-point k-mesh for the density of states): 17 s on 4 vCPUs (Intel Xeon)."]}}